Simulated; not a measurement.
{"series": "Adsorption of the hydrides of Ge, As, Se and Br on bare β-Ga₂O₃(010)", "what_changes": "the element", "about": "These values are gathered from the members' own records, and the series may have further members that aren't given here. A pair of members is compared in the methods that have both. The methods disagree on it if two put it in opposite orders, each by more than any stated margin, and it's otherwise too close to tell if one is within that margin. Signs are counted likewise. A percentage is null where the mean size is within the margin. Agreement between methods doesn't show that they're right.", "quantities": [{"quantity": "adsorption energy, in eV", "methods_and_checks": ["Plane-wave PAW DFT, with one adsorbate in a periodic slab's cell. A learned potential proposed the poses, r²SCAN+rVV10 relaxed the best, and the other functionals took its lowest structure, which they relaxed again on metals and left as it was elsewhere, so another form may be lower in them. Each value is for the lowest structure found in which the adsorbate stays whole, counted from the clean slab and the free adsorbate, and is negative for binding. A member that reacted in every start, or in effect in its lowest structure, is missing. Reactions weren't searched for and no barrier was calculated, so a member with no remark on a lower product may be only metastable too. Members can also differ in their cell, as each one's coverage shows, and unlike surfaces in their slab's thickness and in how fully they're ended."], "members": [{"member": "GeH4", "note": "0.7 per nm²; H partly bonded to the surface's Ga at 2.00 Å; counted from a metastable form of the clean slab; the search also met a lower product of a reaction, at -1.77 eV in r²SCAN+rVV10; its class is unchecked against measurements", "r²SCAN+rVV10": -0.73, "rev-vdW-DF2": -0.57, "RPBE-D3": -0.48, "HSE06-D3": -0.72, "ωB97M-V": -0.65}, {"member": "AsH3", "note": "0.7 per nm²; As bonded to the surface's Ga at 2.52 Å; counted from a metastable form of the clean slab; the search also met a lower product of a reaction, at -2.36 eV in r²SCAN+rVV10; its class is unchecked against measurements", "r²SCAN+rVV10": -1.05, "rev-vdW-DF2": -0.87, "RPBE-D3": -0.85, "HSE06-D3": -1.12, "ωB97M-V": -1.01}, {"member": "HBr", "note": "0.7 per nm²; Br bonded to the surface's Ga at 2.63 Å; counted from a metastable form of the clean slab; the search also met a lower product of a reaction, at -2.92 eV in r²SCAN+rVV10; its class is unchecked against measurements", "r²SCAN+rVV10": -0.74, "rev-vdW-DF2": -0.62, "RPBE-D3": -0.54, "HSE06-D3": -0.73, "ωB97M-V": -0.7}], "agreement": {"margin": 0.05, "all methods": {"on_each_member's_sign": {"agree": 3, "disagree": 0}, "on_each_pair's_order": {"agree": 2, "disagree": 0, "too_close_to_tell": 1}}, "rev-vdW-DF2 against r²SCAN+rVV10": {"on_each_member's_sign": {"agree": 3, "disagree": 0}, "on_each_pair's_order": {"agree": 2, "disagree": 0, "too_close_to_tell": 1}, "mean_difference": 0.153, "mean_absolute_difference_as_percent_of_the_mean_size": 18.3, "mean_absolute_difference_in_changes_between_members_as_percent_of_their_mean_size": 18.8}, "RPBE-D3 against r²SCAN+rVV10": {"on_each_member's_sign": {"agree": 3, "disagree": 0}, "on_each_pair's_order": {"agree": 2, "disagree": 0, "too_close_to_tell": 1}, "mean_difference": 0.217, "mean_absolute_difference_as_percent_of_the_mean_size": 25.8, "mean_absolute_difference_in_changes_between_members_as_percent_of_their_mean_size": 15.6}, "HSE06-D3 against r²SCAN+rVV10": {"on_each_member's_sign": {"agree": 3, "disagree": 0}, "on_each_pair's_order": {"agree": 2, "disagree": 0, "too_close_to_tell": 1}, "mean_difference": -0.0167, "mean_absolute_difference_as_percent_of_the_mean_size": 3.6, "mean_absolute_difference_in_changes_between_members_as_percent_of_their_mean_size": 25.0}, "ωB97M-V against r²SCAN+rVV10": {"on_each_member's_sign": {"agree": 3, "disagree": 0}, "on_each_pair's_order": {"agree": 2, "disagree": 0, "too_close_to_tell": 1}, "mean_difference": 0.0533, "mean_absolute_difference_as_percent_of_the_mean_size": 6.3, "mean_absolute_difference_in_changes_between_members_as_percent_of_their_mean_size": 12.5}}}]}